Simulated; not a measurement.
{"material": "R-3m Bi₂GeTe₄(0001) on P4₂/mnm MgF₂(110)", "family": "junctions of semiconductors and insulators", "design": {"substrate": "MgF2", "film": "Bi2GeTe4", "fit": 1}, "method": "One abrupt interface between two stoichiometric slabs in vacuum, at 0 K, with the film strained to the substrate. Indices are on the axes of each space group's standard setting. Each crystal was relaxed beforehand in r²SCAN+rVV10 in VASP. The learned potential PET-MAD ranked its faces and endings, and with D3 chose the arrangement, and but for magnetic metals and some other magnets set the film's thinning and inner displacements and each slab's far face, which DFT holds as they are. r²SCAN+rVV10 in our DFT code (PAW, 480 eV, dipole correction) relaxed up to 6 Å on each side of the interface, and the same atoms of each slab alone, for up to three pairs of endings. The values are those of the pair with the highest work of separation less the cost of its two cuts, which is the potential's less what the bare slabs gain in DFT. Band edges are those of the unstrained bulk crystals in HSE06, plus any spin–orbit shift, lined up by the atoms' potentials in each slab's middle, and followed to the interface along any field there. The spin–orbit shifts of Bi₂GeTe₄ are HSE06's own, on that build. They're how far the whole zone's edges move, against the mean potential, when the coupling is turned on.", "check_against_measurements": {"summary": "The valence offsets were compared with published measurements on 103 pairs, whatever face was measured, and the conduction offsets on 40, many of them derived from measured gaps. They were 0.91 and 0.93 eV off (root mean square). Half of the valence offsets were within 0.38 eV, but 19 missed by over 1 eV, and the worst by 3.9 eV. Sorted afterwards, those with a face that is said to be made neutral by a partly filled plane, or with a warning of a field, did no better than predicting no change, and those with a gap of over 6 eV were about 1.2 eV off. The work and the dipole are unchecked. About a fifth of the library was added after this comparison: most of its magnets, ordered alloys and semimetals, every crystal of over 24 atoms, and those with Pr, Nd or a noble gas.", "properties": {"valence offset": {"bar": "missed, with a mean error in a change of 0.92 eV, against a bar of 0.35 and 1.76 for predicting no change", "least_change_taken_as_resolved": "0.95 eV"}, "conduction offset": {"bar": "missed, with a mean error in a change of 0.70 eV, against a bar of 0.35 and 1.42 for predicting no change", "least_change_taken_as_resolved": "0.95 eV"}}}, "known_limit": "Our DFT code often warns that a k-mesh, which is shifted off Γ, lacks the crystal's symmetry. For 107 bulk crystals with that warning, the HSE06 gaps were within 0.1 eV of VASP's. Its effect on the slabs is untested.", "warnings": ["Nothing tests how far the two crystals would react in time, or whether this interface could be grown. Other faces, endings or oxygen contents can give very different values."], "caution": "Some of these results are doubtful; see the notes after them.", "substrate": {"formula": "MgF2", "space_group": "P4_2/mnm", "lattice_lengths_A": [4.586, 4.586, 3.027], "face": "(110)", "cells_in_the_ending": 1, "outer_planes_before_relaxing": "F, Mg₂F₂ at 1.3 Å, F at 2.6 Å", "on_the_relaxed_bare_face": "each element's outermost atom lies at a depth of 0.0 Å for F and 1.1 Å for Mg", "hse06_gap_eV": 9.63, "r2scan_rvv10_gap_without_spin_orbit_coupling_eV": 8.14, "spin_orbit_coupling_included": false, "bare_ionisation_energy_eV": 11.38, "bare_electron_affinity_eV": 1.74}, "film": {"formula": "Bi2GeTe4", "space_group": "R-3m", "lattice_lengths_A": [4.333, 4.333, 42.277], "face": "(0001)", "cells_in_the_ending": 1, "outer_planes_before_relaxing": "Te, Bi at 1.7 Å", "on_the_relaxed_bare_face": "each element's outermost atom lies at a depth of 0.0 Å for Te, 1.7 Å for Bi and 5.5 Å for Ge", "note": "The lattice lengths are the unstrained crystal's, and the bare levels the strained film's.", "hse06_gap_eV": 0.11, "r2scan_rvv10_gap_without_spin_orbit_coupling_eV": 0.88, "spin_orbit_coupling_included": true, "bare_ionisation_energy_eV": 5.15, "bare_electron_affinity_eV": 5.04}, "fit": "6 cells of Bi₂GeTe₄(0001) on 5 of MgF₂(110), with [1-210] along [1-1-2], in 98.2 Å² and 264 atoms; the film is strained by +4.4% and −3.6% in the plane and +0.4% along its normal", "values": {"valence_offset_eV": 5.99, "conduction_offset_eV": -3.53, "work_of_separation_J_per_m2": 0.22, "shortest_distance_across_A": 2.97, "interface_dipole_eV": -0.23, "alignment": "straddling (type I), with the lower conduction edge in Bi₂GeTe₄ and the higher valence edge in Bi₂GeTe₄"}, "standard_errors": {}, "definitions": {"valence_offset_eV": "The film's valence edge less the substrate's.", "conduction_offset_eV": "The film's conduction edge less the substrate's.", "work_of_separation_J_per_m2": "The energy to part the interface into two relaxed slabs, with the film still strained.", "shortest_distance_across_A": "The shortest distance between an atom of the substrate and one of the film.", "interface_dipole_eV": "How far joining raises the film's levels against the substrate's, from where a common vacuum level puts them."}, "search": ["the learned potential PET-MAD, with D3's dispersion, relaxed 32 placings, and has a work of separation of 0.23 J/m² for this one", "MgF₂ ends, before relaxing and in one cell of its face, in F, Mg₂F₂ at 1.3 Å, F at 2.6 Å", "Bi₂GeTe₄ ends, before relaxing and in one cell of its face, in Te, Bi at 1.7 Å"], "other_endings": [], "bonding": "shortest distance across 2.97 Å (Te–F, the film's atom first); contacts within 1.17 times their covalent radii and 0.7 Å of both atoms' shortest: none", "structure": {"cell_A": [[-6.053, 6.486, 0.0], [-9.08, -6.486, 0.0], [0.0, 0.0, 60.48]], "symbols": "F Mg Mg F F F F Mg Mg F F F F Mg Mg F F F F Mg Mg F F F F Mg Mg F F F F Mg Mg F F F F Mg Mg F F F F Mg Mg F F F F Mg Mg F F F F Mg Mg F F F F Mg Mg F F F F Mg Mg F F F F Mg Mg F F F F Mg Mg F F F F Mg Mg F F F F Mg Mg F F F F Mg Mg F F F F Mg Mg F F F F Mg Mg F F F F Mg Mg F F F F Mg Mg F F F F Mg Mg F F F F Mg Mg F F F F Mg Mg F F F F Mg Mg F F F F Mg Mg F F F F Mg Mg F F F F Mg Mg F F F F Mg Mg F F F F Mg Mg F F F Te Bi Te Ge Te Bi Te Te Bi Te Ge Te Bi Te Te Bi Te Ge Te Bi Te Te Bi Te Ge Te Bi Te Te Bi Te Ge Te Bi Te Te Bi Te Ge Te Bi Te Te Bi Te Ge Te Bi Te Te Bi Te Ge Te Bi Te Te Bi Te Ge Te Bi Te Te Bi Te Ge Te Bi Te Te Bi Te Ge Te Bi Te Te Bi Te Ge Te Bi Te", "substrate_atoms": 180, "positions_from_the_learned_potential_A": [[-12.11, 0.01, 6.96], [-6.05, -3.24, 8.37], [-10.6, 0.0, 8.11], [-10.59, 2.02, 8.16], [-4.54, -2.02, 8.15], [-12.11, -0.0, 9.52], [-6.05, -3.24, 10.28], [-12.11, 0.0, 11.49], [-4.54, -3.24, 11.57], [-4.54, -1.29, 11.53], [-10.59, 1.29, 11.53], [-6.05, -3.24, 12.82], [-12.11, -0.0, 13.51], [-6.05, -3.24, 14.79], [-10.59, -0.0, 14.79], [-10.59, 1.96, 14.79], [-4.54, -1.96, 14.79], [-12.11, -0.0, 16.07], [-6.05, -3.24, 16.75], [-12.11, -0.0, 18.03], [-4.54, -3.24, 18.03], [-4.54, -1.28, 18.03], [-10.59, 1.28, 18.03], [-6.05, -3.24, 19.31], [-12.11, -0.0, 19.99], [-6.05, -3.24, 21.3], [-10.6, -0.0, 21.24], [-10.59, 1.95, 21.3], [-4.54, -1.96, 21.3], [-12.11, 0.0, 22.56], [-6.04, -3.25, 23.29], [-12.11, 0.0, 24.47], [-10.59, 3.24, 24.68], [-4.54, -1.23, 24.69], [-10.59, 1.23, 24.69], [-6.07, -3.24, 25.84], [-9.08, 0.01, 6.96], [-9.08, 3.24, 8.37], [-7.57, 0.0, 8.11], [-7.56, 2.02, 8.16], [-7.56, 4.47, 8.15], [-9.08, -0.0, 9.52], [-9.08, 3.25, 10.28], [-9.08, 0.0, 11.49], [-7.57, 3.24, 11.57], [-7.57, 5.2, 11.53], [-7.57, 1.29, 11.53], [-9.08, 3.24, 12.82], [-9.08, 0.0, 13.51], [-9.08, 3.24, 14.79], [-7.57, 0.0, 14.79], [-7.57, 1.96, 14.79], [-7.57, 4.52, 14.79], [-9.08, 0.0, 16.07], [-9.08, 3.24, 16.75], [-9.08, 0.0, 18.03], [-7.57, 3.24, 18.03], [-7.57, 5.21, 18.03], [-7.57, 1.28, 18.03], [-9.08, 3.24, 19.31], [-9.08, 0.0, 19.99], [-9.08, 3.24, 21.3], [-7.57, -0.0, 21.24], [-7.56, 1.96, 21.31], [-7.57, 4.53, 21.29], [-9.09, 0.0, 22.55], [-9.09, 3.25, 23.29], [-9.08, -0.01, 24.45], [-7.56, 3.23, 24.64], [-7.55, 5.25, 24.69], [-7.58, 1.22, 24.63], [-9.06, 3.24, 25.83], [-6.06, 0.01, 6.96], [-6.05, 3.24, 8.37], [-4.54, 0.0, 8.11], [-4.54, 2.02, 8.16], [-4.54, 4.47, 8.15], [-6.06, -0.0, 9.52], [-6.05, 3.25, 10.28], [-6.05, 0.0, 11.49], [-4.54, 3.24, 11.57], [-13.62, -1.29, 11.53], [-4.54, 1.29, 11.53], [-6.05, 3.24, 12.82], [-6.05, -0.0, 13.51], [-6.05, 3.24, 14.79], [-4.54, 0.0, 14.79], [-4.54, 1.96, 14.79], [-4.54, 4.52, 14.79], [-6.05, -0.0, 16.07], [-6.05, 3.24, 16.75], [-6.05, -0.0, 18.03], [-4.54, 3.24, 18.03], [-13.62, -1.28, 18.03], [-4.54, 1.28, 18.03], [-6.05, 3.24, 19.31], [-6.05, -0.0, 19.99], [-6.05, 3.24, 21.3], [-4.54, -0.0, 21.24], [-4.54, 1.95, 21.3], [-4.54, 4.53, 21.29], [-6.05, -0.01, 22.54], [-6.04, 3.26, 23.28], [-6.05, 0.0, 24.45], [-4.53, 3.23, 24.66], [-13.62, -1.23, 24.7], [-4.53, 1.22, 24.62], [-6.04, 3.13, 25.81], [-3.03, 0.01, 6.96], [-12.1, -3.24, 8.37], [-1.52, 0.0, 8.11], [-10.59, -4.47, 8.16], [-10.59, -2.02, 8.15], [-3.03, -0.0, 9.52], [-12.11, -3.24, 10.28], [-3.03, 0.0, 11.49], [-10.59, -3.24, 11.57], [-10.59, -1.29, 11.53], [-1.51, 1.29, 11.53], [-3.03, 3.24, 12.82], [-3.03, -0.0, 13.51], [-3.03, 3.24, 14.79], [-1.51, -0.0, 14.79], [-10.59, -4.52, 14.79], [-10.59, -1.96, 14.79], [-3.03, -0.0, 16.07], [-3.03, 3.24, 16.75], [-3.03, -0.0, 18.03], [-10.59, -3.24, 18.03], [-10.59, -1.28, 18.03], [-1.51, 1.28, 18.03], [-3.03, 3.24, 19.31], [-3.03, -0.0, 19.99], [-3.03, 3.24, 21.3], [-1.51, -0.0, 21.24], [-10.6, -4.53, 21.3], [-10.59, -1.96, 21.3], [-3.02, -0.02, 22.56], [-12.1, -3.24, 23.29], [-3.02, -0.01, 24.47], [-10.6, -3.24, 24.67], [-10.61, -1.23, 24.63], [-1.5, 1.23, 24.69], [-3.03, 3.23, 25.85], [-9.08, -6.48, 6.96], [-9.08, -3.24, 8.37], [-13.62, 0.0, 8.11], [-7.56, -4.47, 8.16], [-7.56, -2.02, 8.15], [-6.06, 6.48, 9.52], [-9.08, -3.24, 10.28], [-9.08, -6.49, 11.49], [-7.57, -3.24, 11.57], [-7.57, -1.29, 11.53], [-7.57, -5.2, 11.53], [-9.08, -3.24, 12.82], [0.0, 0.0, 13.51], [-9.08, -3.24, 14.79], [-13.62, 0.0, 14.79], [-7.57, -4.52, 14.79], [-7.57, -1.96, 14.79], [0.0, 0.0, 16.07], [-9.08, -3.24, 16.75], [0.0, 0.0, 18.03], [-7.57, -3.24, 18.03], [-7.57, -1.28, 18.03], [-7.57, -5.21, 18.03], [-9.08, -3.24, 19.31], [0.0, 0.0, 19.99], [-9.08, -3.25, 21.3], [-13.62, 0.0, 21.24], [-7.57, -4.53, 21.3], [-7.57, -1.96, 21.3], [-6.05, 6.48, 22.55], [-9.09, -3.26, 23.28], [-6.05, 6.48, 24.45], [-7.57, -3.23, 24.65], [-7.56, -1.23, 24.63], [-7.58, -5.25, 24.68], [-9.09, -3.15, 25.82], [-6.0, 2.12, 53.52], [-4.63, -2.98, 51.79], [-8.31, 2.7, 49.69], [-5.94, 1.91, 48.05], [-4.59, -3.17, 46.41], [-8.28, 2.57, 44.31], [-5.91, 1.8, 42.58], [-7.65, 0.19, 39.38], [-8.31, 2.68, 37.65], [-5.94, 1.92, 35.56], [-6.61, 4.43, 33.9], [-8.25, 2.53, 32.29], [-5.9, 1.75, 30.13], [-6.57, 4.27, 28.49], [-10.03, 1.04, 53.52], [-8.67, -4.06, 51.79], [-12.35, 1.62, 49.69], [-9.98, 0.82, 48.05], [-8.62, -4.25, 46.41], [-12.31, 1.49, 44.31], [-9.95, 0.72, 42.58], [-11.68, -0.89, 39.38], [-12.34, 1.6, 37.65], [-9.98, 0.84, 35.56], [-4.6, -3.14, 33.9], [-12.29, 1.48, 32.29], [-9.93, 0.64, 30.19], [-10.57, 3.13, 28.53], [-14.07, -0.04, 53.52], [-3.62, 1.34, 51.79], [-1.25, 0.54, 49.69], [-14.01, -0.26, 48.05], [-3.58, 1.15, 46.41], [-1.22, 0.41, 44.31], [-13.98, -0.36, 42.58], [-6.64, 4.52, 39.38], [-1.25, 0.51, 37.65], [-14.02, -0.24, 35.56], [-8.63, -4.22, 33.9], [-1.21, 0.41, 32.29], [-13.96, -0.42, 30.21], [-8.52, -4.52, 28.47], [-2.97, -1.12, 53.52], [-7.66, 0.26, 51.79], [-5.29, -0.54, 49.69], [-2.91, -1.34, 48.05], [-7.61, 0.07, 46.41], [-5.25, -0.67, 44.31], [-2.88, -1.44, 42.58], [-4.62, -3.05, 39.38], [-5.28, -0.57, 37.65], [-2.92, -1.32, 35.56], [-3.59, 1.18, 33.9], [-5.27, -0.69, 32.28], [-2.86, -1.5, 30.22], [-3.51, 0.92, 28.43], [-7.01, -2.2, 53.52], [-11.7, -0.82, 51.79], [-9.32, -1.62, 49.69], [-6.95, -2.42, 48.05], [-11.65, -1.01, 46.41], [-9.29, -1.75, 44.31], [-6.92, -2.53, 42.58], [-8.66, -4.13, 39.38], [-9.32, -1.65, 37.65], [-6.95, -2.4, 35.56], [-7.62, 0.1, 33.9], [-9.3, -1.79, 32.29], [-6.89, -2.61, 30.17], [-7.56, -0.14, 28.42], [-11.04, -3.28, 53.52], [-6.65, 4.59, 51.79], [-4.28, 3.78, 49.69], [-10.99, -3.5, 48.05], [-6.6, 4.39, 46.41], [-4.24, 3.65, 44.31], [-10.96, -3.61, 42.58], [-3.61, 1.28, 39.38], [-4.27, 3.76, 37.65], [-10.99, -3.49, 35.56], [-11.66, -0.98, 33.9], [-4.22, 3.58, 32.28], [-10.92, -3.68, 30.12], [-11.6, -1.16, 28.43]], "relaxed_positions_A": [[-12.11, 0.01, 6.96], [-6.05, -3.24, 8.37], [-10.6, 0.0, 8.11], [-10.59, 2.02, 8.16], [-4.54, -2.02, 8.15], [-12.11, -0.0, 9.52], [-6.05, -3.24, 10.28], [-12.11, 0.0, 11.49], [-4.54, -3.24, 11.57], [-4.54, -1.29, 11.53], [-10.59, 1.29, 11.53], [-6.05, -3.24, 12.82], [-12.11, 0.0, 13.51], [-6.05, -3.24, 14.79], [-10.59, 0.0, 14.79], [-10.59, 1.96, 14.79], [-4.54, -1.96, 14.79], [-12.11, 0.0, 16.07], [-6.05, -3.24, 16.75], [-12.11, 0.0, 18.03], [-4.54, -3.24, 18.03], [-4.54, -1.28, 18.03], [-10.59, 1.28, 18.03], [-6.05, -3.24, 19.31], [-12.11, 0.0, 19.99], [-6.05, -3.24, 21.32], [-10.6, -0.0, 21.26], [-10.59, 1.96, 21.28], [-4.54, -1.96, 21.28], [-12.12, 0.01, 22.56], [-6.05, -3.26, 23.28], [-12.11, 0.0, 24.5], [-10.59, 3.24, 24.69], [-4.54, -1.23, 24.68], [-10.59, 1.23, 24.68], [-6.07, -3.24, 25.82], [-9.08, 0.01, 6.96], [-9.08, 3.24, 8.37], [-7.57, 0.0, 8.11], [-7.56, 2.02, 8.16], [-7.56, 4.47, 8.15], [-9.08, -0.0, 9.52], [-9.08, 3.25, 10.28], [-9.08, 0.0, 11.49], [-7.57, 3.24, 11.57], [-7.57, 5.2, 11.53], [-7.57, 1.29, 11.53], [-9.08, 3.24, 12.82], [-9.08, 0.0, 13.51], [-9.08, 3.24, 14.79], [-7.57, 0.0, 14.79], [-7.57, 1.96, 14.79], [-7.57, 4.52, 14.79], [-9.08, 0.0, 16.07], [-9.08, 3.24, 16.75], [-9.08, 0.0, 18.03], [-7.57, 3.24, 18.03], [-7.57, 5.21, 18.03], [-7.57, 1.28, 18.03], [-9.08, 3.24, 19.31], [-9.08, 0.0, 19.99], [-9.08, 3.24, 21.31], [-7.57, -0.0, 21.26], [-7.57, 1.96, 21.29], [-7.57, 4.53, 21.28], [-9.09, 0.0, 22.55], [-9.09, 3.25, 23.28], [-9.08, -0.02, 24.48], [-7.56, 3.23, 24.66], [-7.55, 5.25, 24.67], [-7.58, 1.23, 24.6], [-9.06, 3.24, 25.82], [-6.06, 0.01, 6.96], [-6.05, 3.24, 8.37], [-4.54, 0.0, 8.11], [-4.54, 2.02, 8.16], [-4.54, 4.47, 8.15], [-6.06, -0.0, 9.52], [-6.05, 3.25, 10.28], [-6.05, 0.0, 11.49], [-4.54, 3.24, 11.57], [-13.62, -1.29, 11.53], [-4.54, 1.29, 11.53], [-6.05, 3.24, 12.82], [-6.05, 0.0, 13.51], [-6.05, 3.24, 14.79], [-4.54, 0.0, 14.79], [-4.54, 1.96, 14.79], [-4.54, 4.52, 14.79], [-6.05, 0.0, 16.07], [-6.05, 3.24, 16.75], [-6.05, 0.0, 18.03], [-4.54, 3.24, 18.03], [-13.62, -1.28, 18.03], [-4.54, 1.28, 18.03], [-6.05, 3.24, 19.31], [-6.05, 0.0, 19.99], [-6.05, 3.24, 21.31], [-4.54, -0.0, 21.26], [-4.54, 1.96, 21.29], [-4.54, 4.53, 21.28], [-6.05, -0.01, 22.55], [-6.05, 3.27, 23.27], [-6.05, 0.01, 24.48], [-4.53, 3.23, 24.67], [-13.63, -1.24, 24.68], [-4.52, 1.23, 24.59], [-6.04, 3.11, 25.79], [-3.03, 0.01, 6.96], [-12.1, -3.24, 8.37], [-1.52, 0.0, 8.11], [-10.59, -4.47, 8.16], [-10.59, -2.02, 8.15], [-3.03, -0.0, 9.52], [-12.11, -3.24, 10.28], [-3.03, 0.0, 11.49], [-10.59, -3.24, 11.57], [-10.59, -1.29, 11.53], [-1.51, 1.29, 11.53], [-3.03, 3.24, 12.82], [-3.03, 0.0, 13.51], [-3.03, 3.24, 14.79], [-1.51, 0.0, 14.79], [-10.59, -4.52, 14.79], [-10.59, -1.96, 14.79], [-3.03, 0.0, 16.07], [-3.03, 3.24, 16.75], [-3.03, 0.0, 18.03], [-10.59, -3.24, 18.03], [-10.59, -1.28, 18.03], [-1.51, 1.28, 18.03], [-3.03, 3.24, 19.31], [-3.03, 0.0, 19.99], [-3.03, 3.24, 21.31], [-1.51, -0.0, 21.26], [-10.6, -4.53, 21.28], [-10.59, -1.96, 21.28], [-3.02, -0.01, 22.57], [-12.1, -3.24, 23.28], [-3.02, -0.01, 24.5], [-10.6, -3.24, 24.68], [-10.61, -1.23, 24.6], [-1.5, 1.23, 24.67], [-3.03, 3.23, 25.84], [-9.08, -6.48, 6.96], [-9.08, -3.24, 8.37], [-13.62, 0.0, 8.11], [-7.56, -4.47, 8.16], [-7.56, -2.02, 8.15], [-6.06, 6.48, 9.52], [-9.08, -3.24, 10.28], [-9.08, -6.49, 11.49], [-7.57, -3.24, 11.57], [-7.57, -1.29, 11.53], [-7.57, -5.2, 11.53], [-9.08, -3.24, 12.82], [0.0, 0.0, 13.51], [-9.08, -3.24, 14.79], [-13.62, 0.0, 14.79], [-7.57, -4.52, 14.79], [-7.57, -1.96, 14.79], [0.0, 0.0, 16.07], [-9.08, -3.24, 16.75], [0.0, 0.0, 18.03], [-7.57, -3.24, 18.03], [-7.57, -1.28, 18.03], [-7.57, -5.21, 18.03], [-9.08, -3.24, 19.31], [0.0, 0.0, 19.99], [-9.08, -3.25, 21.31], [-13.62, 0.0, 21.26], [-7.57, -4.53, 21.28], [-7.57, -1.96, 21.29], [-6.05, 6.48, 22.55], [-9.09, -3.27, 23.28], [-6.05, 6.48, 24.48], [-7.57, -3.23, 24.67], [-7.55, -1.23, 24.6], [-7.58, -5.25, 24.67], [-9.09, -3.12, 25.81], [-6.0, 2.12, 53.5], [-4.63, -2.99, 51.77], [-8.31, 2.69, 49.67], [-5.94, 1.9, 48.04], [-4.59, -3.18, 46.39], [-8.28, 2.57, 44.29], [-5.91, 1.79, 42.56], [-7.65, 0.19, 39.36], [-8.31, 2.67, 37.63], [-5.95, 1.91, 35.54], [-6.61, 4.42, 33.89], [-8.24, 2.53, 32.23], [-5.91, 1.75, 30.11], [-6.57, 4.29, 28.46], [-10.03, 1.04, 53.5], [-8.67, -4.07, 51.77], [-12.35, 1.61, 49.67], [-9.98, 0.82, 48.04], [-8.62, -4.26, 46.39], [-12.32, 1.49, 44.29], [-9.95, 0.71, 42.56], [-11.68, -0.89, 39.36], [-12.34, 1.59, 37.63], [-9.98, 0.83, 35.54], [-4.6, -3.14, 33.89], [-12.28, 1.49, 32.24], [-9.94, 0.65, 30.15], [-10.57, 3.13, 28.5], [-14.07, -0.04, 53.5], [-3.63, 1.34, 51.77], [-1.25, 0.53, 49.67], [-14.01, -0.26, 48.04], [-3.58, 1.15, 46.39], [-1.22, 0.41, 44.29], [-13.98, -0.37, 42.56], [-6.64, 4.51, 39.36], [-1.25, 0.51, 37.63], [-14.02, -0.25, 35.54], [-8.63, -4.23, 33.89], [-1.21, 0.43, 32.24], [-13.97, -0.41, 30.19], [-8.53, -4.53, 28.44], [-2.97, -1.13, 53.5], [-7.66, 0.26, 51.77], [-5.29, -0.55, 49.67], [-2.92, -1.34, 48.04], [-7.61, 0.06, 46.39], [-5.25, -0.68, 44.29], [-2.89, -1.45, 42.56], [-4.62, -3.05, 39.36], [-5.28, -0.57, 37.63], [-2.92, -1.33, 35.54], [-3.59, 1.18, 33.89], [-5.28, -0.67, 32.23], [-2.87, -1.49, 30.19], [-3.51, 0.91, 28.37], [-7.01, -2.21, 53.5], [-11.7, -0.82, 51.77], [-9.32, -1.63, 49.67], [-6.95, -2.42, 48.04], [-11.65, -1.02, 46.39], [-9.29, -1.76, 44.29], [-6.92, -2.53, 42.56], [-8.66, -4.13, 39.36], [-9.32, -1.65, 37.63], [-6.95, -2.41, 35.54], [-7.62, 0.1, 33.89], [-9.31, -1.8, 32.24], [-6.89, -2.6, 30.15], [-7.57, -0.13, 28.36], [-11.04, -3.29, 53.5], [-6.65, 4.58, 51.77], [-4.28, 3.78, 49.67], [-10.99, -3.5, 48.04], [-6.6, 4.39, 46.39], [-4.24, 3.65, 44.29], [-10.96, -3.61, 42.56], [-3.61, 1.27, 39.36], [-4.27, 3.75, 37.63], [-10.99, -3.49, 35.54], [-11.66, -0.98, 33.89], [-4.22, 3.57, 32.23], [-10.93, -3.68, 30.1], [-11.61, -1.15, 28.38]], "largest_force_eV_per_A": 0.065}, "notes_on_the_results": {"warnings": ["Spin–orbit coupling may close or invert Bi₂GeTe₄'s gap, so its edges may be out by a few tenths of an eV.", "The comparison with measurements had no search of the whole zone, and took every spin–orbit shift from r²SCAN, so it doesn't test how the edges of Bi₂GeTe₄ are found here."]}, "run_times": ["structure search with the learned potential PET-MAD and D3 (264 atoms): 414 s on 16 vCPUs (AMD EPYC).", "r²SCAN+rVV10 potentials and edges of a bulk crystal in our DFT code, 2 runs (6 to 7 atoms): 3 to 7 s each on 16 vCPUs (AMD EPYC).", "HSE06 band edges of a bulk crystal in our DFT code, 2 runs (6 to 7 atoms): 5 to 14 s each on 16 vCPUs (AMD EPYC, Intel Xeon).", "r²SCAN+rVV10 relaxation of a slab in our DFT code, 3 runs (84 to 264 atoms): 81 to 993 s each on 16 vCPUs (AMD EPYC).", "r²SCAN+rVV10 single point of a slab in our DFT code, 3 runs (84 to 264 atoms): 159 to 733 s each on 16 vCPUs (Intel Xeon).", "HSE06 band edges of MgF₂, at listed points and over the zone, in our DFT code (6 atoms): 9 s on 16 vCPUs (AMD EPYC).", "HSE06 band edges of Bi₂GeTe₄, at listed points and over the zone, in our DFT code (7 atoms): 21 s on 16 vCPUs (Intel Xeon).", "HSE06 band edges of Bi₂GeTe₄ over the zone, without and with spin–orbit coupling, each started from r²SCAN, in our DFT code (7 atoms): 93 s on 16 vCPUs (Intel Xeon)."]}